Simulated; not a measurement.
{"reaction": "WF6 + cyclo[OSiH2OSiH2OSiH2] → W(OSiH2OSiH2OSiH2F)F5", "site": "cyclo[OSiH2OSiH2OSiH2] stands for a siloxane ring of three Si. The surface is silica.", "what": "Exchange, which opens the ring. It breaks W–F and Si–O, and makes W–O and Si–F.", "about": "In area-selective deposition, unwanted growth often starts at a few sites or flaws of the surface that should stay bare. This is one first reaction at such a site, of a precursor, a fragment of one, an inhibitor, a co-reactant or a by-product. The second reactant is a small molecule that stands for one site of a surface, and its other groups only cap the bonds that would go on into the solid. It's free in the gas, so it lacks the solid's stiffness, crowding and neighbouring sites, and a cap that bends round and binds can set a value or a trend. Each molecule is taken as a monomer, though some dimerise, as many of Al's do. The entropies and rates are those of two free molecules, so they don't give a chance of sticking to a surface. The reaction was listed by rule, so the same pair may react faster in another way, and its molecules may never have been made. A complex may be held by a cap, and needn't be the lowest. Formulas show which atoms were joined at the start, and no multiple bonds.", "method": {"program": "PySCF 2.15.1, in Gaussian basis sets with density fitting. Elements beyond Kr have scalar-relativistic core potentials, and lighter ones no relativity.", "search": "The learned potential OrbMol-v2 searched each molecule's shapes, conformers and spins. It sought the path from random guesses with the bonds half made, and by drawing the free molecules together, and followed each saddle down on both sides. Isomers of one complex are taken to interconvert freely.", "structures": "The lowest few forms of each molecule and the lowest path's saddles were relaxed in ωB97X-D3(BJ), in def2-TZVP with def2-SVP on C and H. So were that path's intermediates, and the reactants' complex and the deepest one where the potential binds them by over 34 kJ/mol, in one whole spin. That functional also gave the harmonic vibrations (by finite differences), the dipoles, the Mayer bond orders and the Hirshfeld charges, whose free atoms are spherical, spin-restricted Hartree–Fock ones.", "energies": "Single points on those structures in def2-TZVPD, with no counterpoise correction. ωB97M-V is the main method, and each molecule has the spin that is lowest in it. Open shells are unrestricted, and so is a singlet saddle, pair's complex or molecule with a partly filled d shell, where ωB97X-D3(BJ) finds that lower. Those states were tested for stability only in that functional, from which the others start. The d⁰ molecules of Cr, Ru and Os were tested too, unless a doubt says otherwise, but are taken as open shells only where all four functionals prefer that by 8 kJ/mol or more, since exact exchange favours it. Other singlet molecules are restricted and untested. r²SCAN has no exact exchange, and usually puts barriers too low. Spin–orbit coupling is left out, but for the levels of free O, OH and halogen atoms, which are from separate first-order PBE0 runs in our DFT code.", "thermal_terms": "Ideal gases at 1 bar, of rigid rotors with unscaled harmonic vibrations, each in one conformer. The entropy of modes under about 100 cm⁻¹ is damped by Grimme's formula. All the methods share these terms.", "rates": "Transition-state theory from the free reactants over each saddle, with Eckart's tunnelling. That is in series with their meeting, as hard spheres 5 Å across, and with the products' parting, by detailed balance with such a meeting (or for a single product, with its falling apart at kT/h). They're forward rates, in the limit of high pressure, with any complex in a steady state. An error of 10 kJ/mol changes one eightfold at 300 °C. The shared entropies' error can be tenfold too, and isn't in the spread."}, "known_errors": ["Against measurements on small molecules, ωB97M-V missed three of our five marks. Its reaction enthalpies are off by 7 kJ/mol on average (8%) in 27 cases with no transition metal, which passed, and by 20 (24%) in 14 with one, which missed. Its 16 rates of abstraction are off threefold on average, which passed. Its 12 other rates are off twentyfold, and their changes between like cases by 106%, which missed. The worst are its only two of transition metals: Ti(NMe2)4 with NH3 is ten million times too slow, for no known reason, and Fe(CO)4 with H2, which changes spin, 20,000 times too fast. Its 20 activation energies are off by 7 kJ/mol (42%), which missed. In that order CCSD(T), which lacks that Ti case, is off by 6%, 16%, elevenfold, eightfold and 21%. Four more cases have no calculated rate. Nearly all the rates are of silanes and germanes, and none is of Mo, W, Ru, Rh or Ir, nor of an exchange between centres, a silylation, an addition to an oxo or a transfer of O.", "In 47 random cases with a rate, most of them small, a separate search from other random starts gave one over ten times higher in 1 (2%), by 300,000 times, and over ten times lower in 2.", "DFT refines only the potential's lowest saddle for a stage, unless that fails. ", "No site's model was checked against a measurement on a surface. So a small difference between two sites may be chance."], "molecules": {"WF6": {"spin": "singlet", "reacting_bonds": ["W–F 1.84 Å, order 1.09"], "charges_e": ["W +0.99"], "dipole_D": 0.0, "symmetry_number": 24}, "cyclo[OSiH2OSiH2OSiH2]": {"spin": "singlet", "reacting_bonds": ["Si–O 1.64 Å, order 1.11"], "charges_e": ["Si +0.51"], "dipole_D": 0.0, "symmetry_number": 6}, "W(OSiH2OSiH2OSiH2F)F5": {"spin": "singlet", "reacting_bonds": ["W–O 1.82 Å, order 1.27", "Si–F 1.61 Å, order 1.05"], "charges_e": ["W +0.97", "Si +0.50"], "dipole_D": 3.27, "symmetry_number": 1}}, "the_parted_bond_in_the_product": "W–F 3.67 Å, order 0.00", "reaction_enthalpy_at_298_K_kJ_mol": {"ωB97M-V": -68.5, "PW6B95-D3(BJ)": -77.2, "PBE0-D3(BJ)": -69.0, "r²SCAN-D4": -66.6, "range": "10.6 kJ/mol, 15% of their mean size", "signs": "agree"}, "of_which_zero_point_kJ_mol": 2.1, "reaction_entropy_at_298_K_J_mol_K": -125.5, "ωB97M-V_reaction_free_energy_at_1_bar_kJ_mol": {"100 °C": -20.3, "200 °C": -6.1, "300 °C": 8.2, "400 °C": 22.4}, "paths": [{"whole_spin": "singlet", "tries": 128, "path": "The lowest found. A lower one may exist.", "stages": [{"saddle_between": "the reactants' complex and the product, by descents on the potential, whose saddle is like this one", "imaginary_mode_cm-1": "131i", "enthalpy_over_the_free_reactants_at_298_K_kJ_mol": {"ωB97M-V": 67.9, "PW6B95-D3(BJ)": 63.6, "PBE0-D3(BJ)": 75.2, "r²SCAN-D4": 68.3, "range": "11.6 kJ/mol, 17% of their mean size", "signs": "agree"}, "of_which_zero_point_kJ_mol": 6.2, "entropy_at_298_K_J_mol_K": -168.8, "parting": ["W–F 2.08 Å, order 0.49", "Si–O 1.94 Å, order 0.56"], "forming": ["W–O 2.04 Å, order 0.69", "Si–F 1.82 Å, order 0.58"], "charge_on_the_first_reactants_atoms_e": 0.02, "structure_Å": "W 0.00 0.00 0.00; F 1.64 -0.45 -0.69; F 0.62 1.95 -0.38; F 0.13 -1.26 1.41; F -1.48 0.77 0.76; F -0.60 0.51 -1.67; F -0.84 -1.52 -0.62; O 1.61 3.22 2.43; Si 2.23 2.76 3.87; H 1.28 3.13 4.95; H 3.56 3.35 4.09; O 2.39 1.12 3.78; Si 1.49 0.06 2.93; H 0.27 -0.24 3.69; H 2.35 -1.08 2.59; O 1.05 0.89 1.50; Si 1.72 2.61 0.91; H 1.53 3.89 0.18; H 3.04 2.04 0.58"}]}], "rates": {"°C": [100, 200, 300, 400], "log10_rate_constant_cm3_per_molecule_and_s": {"ωB97M-V": [-24.8, -22.6, -21.2, -20.1], "PW6B95-D3(BJ)": [-24.2, -22.1, -20.8, -19.8], "PBE0-D3(BJ)": [-25.8, -23.4, -21.8, -20.7], "r²SCAN-D4": [-24.8, -22.6, -21.2, -20.1], "range": [1.6, 1.3, 1.0, 0.9]}, "ωB97M-V_log10_chance_per_collision": [-15.1, -13.0, -11.6, -10.6], "ωB97M-V_limited_at_300_°C_by": "a saddle", "ωB97M-V_tunnelling_factor_at_the_highest_saddle": [1.0, 1.0, 1.0, 1.0]}, "doubts": ["Some of these results are doubtful; see the notes after them."], "notes_on_the_results": {"doubts": ["On the potential the singlet saddle's descent towards the reactants stops in a strained form, about 22 kJ/mol over them. The way between the two wasn't sought, so the barrier may be higher."]}, "run_times": ["search over shapes, conformers and spins, with the learned potential OrbMol-v2, 3 runs (7 to 19 atoms): 21 to 117 s each on 4 vCPUs (Intel Xeon).", "ωB97X-D3(BJ) relaxations and vibrations, and single points in four functionals, in PySCF, 2 runs (7 to 12 atoms): 278 to 376 s each on 8 vCPUs (AMD EPYC).", "ωB97X-D3(BJ) relaxations and vibrations, and single points in four functionals, in PySCF (19 atoms): 2,928 s on 32 vCPUs (AMD EPYC).", "search for a reaction's path, with the learned potential OrbMol-v2, 2 runs (19 atoms): 299 to 607 s each on 16 vCPUs (AMD EPYC, Intel Xeon).", "ωB97X-D3(BJ) saddle search and vibrations, and single points in four functionals, in PySCF (19 atoms): 1,455 s on 32 vCPUs (AMD EPYC)."]}